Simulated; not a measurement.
{"material": "P6₃/mmc WS₂(0001) on I-42m Cu₂WS₄(001)", "family": "junctions of semiconductors and insulators", "design": {"substrate": "Cu2WS4", "film": "WS2", "fit": 1}, "method": "One abrupt interface between two stoichiometric slabs in vacuum, at 0 K, with the film strained to the substrate. Indices are on the axes of each space group's standard setting. Each crystal was relaxed beforehand in r²SCAN+rVV10 in VASP. The learned potential PET-MAD ranked its faces and endings, and with D3 chose the arrangement, and but for magnetic metals and some other magnets set the film's thinning and inner displacements and each slab's far face, which DFT holds as they are. r²SCAN+rVV10 in our DFT code (PAW, 480 eV, dipole correction) relaxed up to 6 Å on each side of the interface, and the same atoms of each slab alone, for up to three pairs of endings. The values are those of the pair with the highest work of separation less the cost of its two cuts, which is the potential's less what the bare slabs gain in DFT. Band edges are those of the unstrained bulk crystals in HSE06, plus any spin–orbit shift from r²SCAN in VASP, lined up by the atoms' potentials in each slab's middle, and followed to the interface along any field there.", "check_against_measurements": {"summary": "The valence offsets were compared with published measurements on 103 pairs, whatever face was measured, and the conduction offsets on 40, many of them derived from measured gaps. They were 0.91 and 0.93 eV off (root mean square). Half of the valence offsets were within 0.38 eV, but 19 missed by over 1 eV, and the worst by 3.9 eV. Sorted afterwards, those with a face that is said to be made neutral by a partly filled plane, or with a warning of a field, did no better than predicting no change, and those with a gap of over 6 eV were about 1.2 eV off. The work and the dipole are unchecked. About a fifth of the library was added after this comparison: most of its magnets, ordered alloys and semimetals, every crystal of over 24 atoms, and those with Pr, Nd or a noble gas.", "properties": {"valence offset": {"bar": "missed, with a mean error in a change of 0.92 eV, against a bar of 0.35 and 1.76 for predicting no change", "least_change_taken_as_resolved": "0.95 eV"}, "conduction offset": {"bar": "missed, with a mean error in a change of 0.70 eV, against a bar of 0.35 and 1.42 for predicting no change", "least_change_taken_as_resolved": "0.95 eV"}}}, "known_limit": "Our DFT code often warns that a k-mesh, which is shifted off Γ, lacks the crystal's symmetry. For 107 bulk crystals with that warning, the HSE06 gaps were within 0.1 eV of VASP's. Its effect on the slabs is untested.", "warnings": ["Nothing tests how far the two crystals would react in time, or whether this interface could be grown. Other faces, endings or oxygen contents can give very different values."], "caution": "Some of these results are doubtful; see the notes after them.", "substrate": {"formula": "Cu2WS4", "space_group": "I-42m", "lattice_lengths_A": [5.397, 5.397, 10.104], "face": "(001)", "cells_in_the_ending": 1, "outer_planes_before_relaxing": "S₂, Cu₂W at 1.3 Å, S₂ at 2.6 Å", "on_the_relaxed_bare_face": "each element's outermost atom lies at a depth of 0.0 Å for S, 1.3 Å for W and 1.3 Å for Cu", "hse06_gap_eV": 2.3, "r2scan_rvv10_gap_without_spin_orbit_coupling_eV": 1.61, "spin_orbit_coupling_included": true, "bare_ionisation_energy_eV": 6.33, "bare_electron_affinity_eV": 4.02}, "film": {"formula": "WS2", "space_group": "P6_3/mmc", "lattice_lengths_A": [3.167, 3.167, 12.419], "face": "(0001)", "cells_in_the_ending": 1, "outer_planes_before_relaxing": "S, W at 1.6 Å", "on_the_relaxed_bare_face": "each element's outermost atom lies at a depth of 0.0 Å for S and 1.6 Å for W", "note": "The lattice lengths are the unstrained crystal's, and the bare levels the strained film's.", "hse06_gap_eV": 1.5, "r2scan_rvv10_gap_without_spin_orbit_coupling_eV": 1.11, "spin_orbit_coupling_included": true, "bare_ionisation_energy_eV": 5.46, "bare_electron_affinity_eV": 3.96}, "fit": "10 cells of WS₂(0001) on 3 of Cu₂WS₄(001), with [1-100] along [100], in 87.4 Å² and 204 atoms; the film is strained by +2.2% and −1.6% in the plane and +0.4% along its normal", "values": {"valence_offset_eV": 0.88, "conduction_offset_eV": 0.08, "work_of_separation_J_per_m2": 0.29, "shortest_distance_across_A": 3.42, "interface_dipole_eV": 0.02, "alignment": "between types I and II, as the two conduction edges are nearly level"}, "standard_errors": {}, "definitions": {"valence_offset_eV": "The film's valence edge less the substrate's.", "conduction_offset_eV": "The film's conduction edge less the substrate's.", "work_of_separation_J_per_m2": "The energy to part the interface into two relaxed slabs, with the film still strained.", "shortest_distance_across_A": "The shortest distance between an atom of the substrate and one of the film.", "interface_dipole_eV": "How far joining raises the film's levels against the substrate's, from where a common vacuum level puts them."}, "search": ["the learned potential PET-MAD, with D3's dispersion, relaxed 32 placings, and has a work of separation of 0.34 J/m² for this one", "Cu₂WS₄ ends, before relaxing and in one cell of its face, in S₂, Cu₂W at 1.3 Å, S₂ at 2.6 Å", "WS₂ ends, before relaxing and in one cell of its face, in S, W at 1.6 Å"], "other_endings": [], "bonding": "shortest distance across 3.42 Å (S–S, the film's atom first); contacts within 1.17 times their covalent radii and 0.7 Å of both atoms' shortest: none", "structure": {"cell_A": [[5.397, 0.0, 0.0], [0.0, 16.192, 0.0], [0.0, 0.0, 56.0]], "symbols": "S S Cu Cu W S S S S Cu Cu W S S S S Cu Cu W S S S S Cu Cu W S S S S Cu Cu W S S S S Cu Cu W S S S S Cu Cu W S S S S Cu Cu W S S S S Cu Cu W S S S S Cu Cu W S S S S Cu Cu W S S S S Cu Cu W S S S W S S W S S W S S W S S W S S W S S W S S W S S W S S W S S W S S W S S W S S W S S W S S W S S W S S W S S W S S W S S W S S W S S W S S W S S W S S W S S W S S W S S W S S W S S W S S W S S W S S W S S W S S W S S W S S W S S W S S W S", "substrate_atoms": 84, "positions_from_the_learned_potential_A": [[3.99, 3.99, 6.72], [1.41, 1.41, 6.72], [0.0, 2.69, 8.02], [2.7, 0.0, 8.02], [2.7, 2.7, 8.01], [1.41, 3.98, 9.31], [3.98, 1.41, 9.31], [1.29, 1.29, 11.84], [4.11, 4.11, 11.84], [2.7, 0.0, 13.13], [0.0, 2.7, 13.13], [0.0, 0.0, 13.13], [4.11, 1.29, 14.42], [1.29, 4.11, 14.42], [3.99, 3.99, 16.89], [1.41, 1.41, 16.89], [0.0, 2.7, 18.18], [2.7, 0.0, 18.18], [2.7, 2.7, 18.18], [1.41, 3.99, 19.47], [3.99, 1.41, 19.47], [1.28, 1.28, 21.99], [4.11, 4.11, 21.98], [2.68, 16.19, 23.29], [5.4, 2.7, 23.28], [5.38, 0.0, 23.28], [4.09, 1.29, 24.56], [1.29, 4.11, 24.56], [3.99, 9.38, 6.72], [1.41, 6.81, 6.72], [0.0, 8.09, 8.02], [2.7, 5.4, 8.02], [2.7, 8.1, 8.01], [1.41, 9.38, 9.31], [3.98, 6.81, 9.31], [1.29, 6.69, 11.84], [4.11, 9.51, 11.84], [2.7, 5.4, 13.13], [0.0, 8.1, 13.13], [0.0, 5.4, 13.13], [4.11, 6.69, 14.42], [1.29, 9.51, 14.42], [3.99, 9.38, 16.89], [1.41, 6.81, 16.89], [0.0, 8.1, 18.18], [2.7, 5.4, 18.18], [2.7, 8.1, 18.18], [1.41, 9.38, 19.47], [3.99, 6.81, 19.47], [1.28, 6.68, 21.98], [4.12, 9.51, 21.98], [2.7, 5.39, 23.26], [5.4, 8.1, 23.27], [5.4, 5.4, 23.28], [4.09, 6.68, 24.56], [1.3, 9.5, 24.56], [3.99, 14.78, 6.72], [1.41, 12.2, 6.72], [0.0, 13.49, 8.02], [2.7, 10.8, 8.02], [2.7, 13.49, 8.01], [1.41, 14.78, 9.31], [3.98, 12.2, 9.31], [1.29, 12.08, 11.84], [4.11, 14.9, 11.84], [2.7, 10.79, 13.13], [0.0, 13.49, 13.13], [0.0, 10.79, 13.13], [4.11, 12.08, 14.42], [1.29, 14.9, 14.42], [3.99, 14.78, 16.89], [1.41, 12.21, 16.89], [0.0, 13.49, 18.18], [2.7, 10.79, 18.18], [2.7, 13.49, 18.18], [1.41, 14.78, 19.47], [3.99, 12.21, 19.47], [1.3, 12.09, 21.99], [4.09, 14.9, 22.0], [2.71, 10.79, 23.28], [0.0, 13.49, 23.27], [0.01, 10.79, 23.27], [4.13, 12.07, 24.58], [1.26, 14.91, 24.58], [0.88, 2.17, 49.28], [1.76, 0.55, 47.72], [0.88, 2.17, 46.16], [1.77, 0.55, 43.11], [0.88, 2.17, 41.55], [1.77, 0.55, 39.99], [0.87, 2.17, 36.87], [1.76, 0.55, 35.31], [0.88, 2.17, 33.75], [0.02, 0.56, 30.77], [4.53, 2.17, 29.21], [0.03, 0.55, 27.65], [0.88, 5.41, 49.28], [1.76, 3.79, 47.72], [0.88, 5.41, 46.16], [1.77, 3.79, 43.11], [0.88, 5.41, 41.55], [1.77, 3.79, 39.99], [0.87, 5.41, 36.87], [1.76, 3.79, 35.31], [0.88, 5.41, 33.75], [0.02, 3.79, 30.76], [4.53, 5.41, 29.2], [0.01, 3.79, 27.64], [3.57, 3.79, 49.28], [4.46, 2.17, 47.72], [3.58, 3.79, 46.16], [4.47, 2.17, 43.11], [3.58, 3.79, 41.55], [4.47, 2.17, 39.99], [3.57, 3.79, 36.87], [4.46, 2.17, 35.31], [3.57, 3.79, 33.75], [2.72, 2.18, 30.76], [1.83, 3.79, 29.2], [2.72, 2.17, 27.64], [0.88, 8.65, 49.28], [1.76, 7.03, 47.72], [0.88, 8.65, 46.16], [1.77, 7.03, 43.11], [0.88, 8.65, 41.55], [1.77, 7.03, 39.99], [0.87, 8.65, 36.87], [1.76, 7.03, 35.31], [0.88, 8.65, 33.75], [0.02, 7.03, 30.76], [4.53, 8.65, 29.21], [0.03, 7.03, 27.64], [3.57, 7.03, 49.28], [4.46, 5.41, 47.72], [3.58, 7.03, 46.16], [4.47, 5.41, 43.11], [3.58, 7.03, 41.55], [4.47, 5.41, 39.99], [3.57, 7.03, 36.87], [4.46, 5.41, 35.31], [3.57, 7.03, 33.75], [2.72, 5.41, 30.76], [1.83, 7.03, 29.2], [2.72, 5.41, 27.64], [0.88, 11.89, 49.28], [1.76, 10.27, 47.72], [0.88, 11.89, 46.16], [1.77, 10.27, 43.11], [0.88, 11.89, 41.55], [1.77, 10.27, 39.99], [0.87, 11.89, 36.87], [1.76, 10.27, 35.31], [0.88, 11.89, 33.75], [0.02, 10.27, 30.76], [4.52, 11.89, 29.21], [0.02, 10.27, 27.65], [3.57, 10.27, 49.28], [4.46, 8.65, 47.72], [3.58, 10.27, 46.16], [4.47, 8.65, 43.11], [3.58, 10.27, 41.55], [4.47, 8.65, 39.99], [3.57, 10.27, 36.87], [4.46, 8.65, 35.31], [3.57, 10.27, 33.75], [2.72, 8.65, 30.76], [1.83, 10.27, 29.21], [2.72, 8.65, 27.64], [0.88, 15.13, 49.28], [1.76, 13.51, 47.72], [0.88, 15.13, 46.16], [1.77, 13.51, 43.11], [0.88, 15.13, 41.55], [1.77, 13.51, 39.99], [0.87, 15.13, 36.87], [1.76, 13.51, 35.31], [0.88, 15.13, 33.75], [0.02, 13.51, 30.77], [4.53, 15.13, 29.21], [0.02, 13.51, 27.65], [3.57, 13.51, 49.28], [4.46, 11.89, 47.72], [3.58, 13.51, 46.16], [4.47, 11.89, 43.11], [3.58, 13.51, 41.55], [4.47, 11.89, 39.99], [3.57, 13.51, 36.87], [4.46, 11.89, 35.31], [3.57, 13.51, 33.75], [2.71, 11.89, 30.76], [1.83, 13.51, 29.21], [2.71, 11.89, 27.65], [3.57, 0.55, 49.28], [4.46, 15.13, 47.72], [3.58, 0.55, 46.16], [4.47, 15.13, 43.11], [3.58, 0.55, 41.55], [4.47, 15.13, 39.99], [3.57, 0.55, 36.87], [4.46, 15.13, 35.31], [3.57, 0.55, 33.75], [2.72, 15.13, 30.77], [1.83, 0.55, 29.21], [2.73, 15.13, 27.65]], "relaxed_positions_A": [[3.99, 3.99, 6.72], [1.41, 1.41, 6.72], [0.0, 2.69, 8.02], [2.7, 0.0, 8.02], [2.7, 2.7, 8.01], [1.41, 3.98, 9.31], [3.98, 1.41, 9.31], [1.29, 1.29, 11.84], [4.11, 4.11, 11.84], [2.7, 0.0, 13.13], [0.0, 2.7, 13.13], [0.0, 0.0, 13.13], [4.11, 1.29, 14.42], [1.29, 4.11, 14.42], [3.99, 3.99, 16.89], [1.41, 1.41, 16.89], [0.0, 2.7, 18.18], [2.7, 0.0, 18.18], [2.7, 2.7, 18.18], [1.41, 3.99, 19.47], [3.99, 1.41, 19.47], [1.28, 1.28, 21.95], [4.12, 4.1, 21.94], [2.68, 16.19, 23.25], [5.4, 2.7, 23.24], [5.38, -0.0, 23.24], [4.09, 1.3, 24.52], [1.31, 4.11, 24.51], [3.99, 9.38, 6.72], [1.41, 6.81, 6.72], [0.0, 8.09, 8.02], [2.7, 5.4, 8.02], [2.7, 8.1, 8.01], [1.41, 9.38, 9.31], [3.98, 6.81, 9.31], [1.29, 6.69, 11.84], [4.11, 9.51, 11.84], [2.7, 5.4, 13.13], [0.0, 8.1, 13.13], [0.0, 5.4, 13.13], [4.11, 6.69, 14.42], [1.29, 9.51, 14.42], [3.99, 9.38, 16.89], [1.41, 6.81, 16.89], [0.0, 8.1, 18.18], [2.7, 5.4, 18.18], [2.7, 8.1, 18.18], [1.41, 9.38, 19.47], [3.99, 6.81, 19.47], [1.29, 6.69, 21.94], [4.13, 9.51, 21.94], [2.7, 5.4, 23.22], [5.4, 8.09, 23.23], [5.4, 5.4, 23.23], [4.1, 6.69, 24.51], [1.31, 9.49, 24.52], [3.99, 14.78, 6.72], [1.41, 12.2, 6.72], [0.0, 13.49, 8.02], [2.7, 10.8, 8.02], [2.7, 13.49, 8.01], [1.41, 14.78, 9.31], [3.98, 12.2, 9.31], [1.29, 12.08, 11.84], [4.11, 14.9, 11.84], [2.7, 10.79, 13.13], [0.0, 13.49, 13.13], [0.0, 10.79, 13.13], [4.11, 12.08, 14.42], [1.29, 14.9, 14.42], [3.99, 14.78, 16.89], [1.41, 12.21, 16.89], [0.0, 13.49, 18.18], [2.7, 10.79, 18.18], [2.7, 13.49, 18.18], [1.41, 14.78, 19.47], [3.99, 12.21, 19.47], [1.31, 12.1, 21.96], [4.09, 14.89, 21.97], [2.72, 10.79, 23.24], [0.0, 13.49, 23.25], [0.02, 10.79, 23.24], [4.14, 12.07, 24.54], [1.27, 14.92, 24.55], [0.84, 2.17, 49.49], [1.72, 0.55, 47.93], [0.84, 2.17, 46.37], [1.73, 0.55, 43.31], [0.84, 2.17, 41.75], [1.73, 0.55, 40.2], [0.83, 2.17, 37.08], [1.72, 0.55, 35.52], [0.84, 2.17, 33.96], [0.02, 0.55, 30.78], [4.52, 2.17, 29.22], [0.02, 0.55, 27.66], [0.84, 5.41, 49.49], [1.72, 3.79, 47.93], [0.84, 5.41, 46.37], [1.73, 3.79, 43.31], [0.84, 5.41, 41.75], [1.73, 3.79, 40.2], [0.83, 5.41, 37.08], [1.72, 3.79, 35.52], [0.84, 5.41, 33.96], [0.01, 3.79, 30.78], [4.52, 5.41, 29.22], [0.01, 3.79, 27.66], [3.53, 3.79, 49.49], [4.42, 2.17, 47.93], [3.54, 3.79, 46.37], [4.43, 2.17, 43.31], [3.54, 3.79, 41.75], [4.43, 2.17, 40.2], [3.53, 3.79, 37.08], [4.42, 2.17, 35.52], [3.53, 3.79, 33.96], [2.71, 2.18, 30.78], [1.82, 3.79, 29.21], [2.71, 2.17, 27.66], [0.84, 8.65, 49.49], [1.72, 7.03, 47.93], [0.84, 8.65, 46.37], [1.73, 7.03, 43.31], [0.84, 8.65, 41.75], [1.73, 7.03, 40.2], [0.83, 8.65, 37.08], [1.72, 7.03, 35.52], [0.84, 8.65, 33.96], [0.02, 7.03, 30.78], [4.53, 8.65, 29.22], [0.02, 7.03, 27.66], [3.53, 7.03, 49.49], [4.42, 5.41, 47.93], [3.54, 7.03, 46.37], [4.43, 5.41, 43.31], [3.54, 7.03, 41.75], [4.43, 5.41, 40.2], [3.53, 7.03, 37.08], [4.42, 5.41, 35.52], [3.53, 7.03, 33.96], [2.71, 5.41, 30.78], [1.83, 7.03, 29.22], [2.71, 5.41, 27.66], [0.84, 11.89, 49.49], [1.72, 10.27, 47.93], [0.84, 11.89, 46.37], [1.73, 10.27, 43.31], [0.84, 11.89, 41.75], [1.73, 10.27, 40.2], [0.83, 11.89, 37.08], [1.72, 10.27, 35.52], [0.84, 11.89, 33.96], [0.01, 10.27, 30.78], [4.52, 11.89, 29.22], [0.01, 10.27, 27.66], [3.53, 10.27, 49.49], [4.42, 8.65, 47.93], [3.54, 10.27, 46.37], [4.43, 8.65, 43.31], [3.54, 10.27, 41.75], [4.43, 8.65, 40.2], [3.53, 10.27, 37.08], [4.42, 8.65, 35.52], [3.53, 10.27, 33.96], [2.71, 8.65, 30.78], [1.82, 10.27, 29.22], [2.72, 8.65, 27.66], [0.84, 15.13, 49.49], [1.72, 13.51, 47.93], [0.84, 15.13, 46.37], [1.73, 13.51, 43.31], [0.84, 15.13, 41.75], [1.73, 13.51, 40.2], [0.83, 15.13, 37.08], [1.72, 13.51, 35.52], [0.84, 15.13, 33.96], [0.01, 13.51, 30.78], [4.53, 15.13, 29.22], [0.01, 13.51, 27.66], [3.53, 13.51, 49.49], [4.42, 11.89, 47.93], [3.54, 13.51, 46.37], [4.43, 11.89, 43.31], [3.54, 13.51, 41.75], [4.43, 11.89, 40.2], [3.53, 13.51, 37.08], [4.42, 11.89, 35.52], [3.53, 13.51, 33.96], [2.71, 11.89, 30.78], [1.82, 13.51, 29.22], [2.71, 11.89, 27.66], [3.53, 0.55, 49.49], [4.42, 15.13, 47.93], [3.54, 0.55, 46.37], [4.43, 15.13, 43.31], [3.54, 0.55, 41.75], [4.43, 15.13, 40.2], [3.53, 0.55, 37.08], [4.42, 15.13, 35.52], [3.53, 0.55, 33.96], [2.71, 15.13, 30.78], [1.83, 0.55, 29.22], [2.72, 15.13, 27.66]], "largest_force_eV_per_A": 0.007}, "notes_on_the_results": {"warnings": ["The joined cell has rearranged, moving an atom of S in WS₂ by 1.7 Å, and another search could end elsewhere.", "Alone, the slab of WS₂ has rearranged, moving an atom of W by 1.8 Å, much as in the joined cell. Its bare levels are that slab's, and the work is measured against it."]}, "run_times": ["structure search with the learned potential PET-MAD and D3 (204 atoms): 308 s on 16 vCPUs (AMD EPYC).", "r²SCAN+rVV10 potentials and edges of a bulk crystal in our DFT code, 2 runs (6 to 7 atoms): 7 to 9 s each on 16 vCPUs (AMD EPYC).", "HSE06 band edges of a bulk crystal in our DFT code, 2 runs (6 to 7 atoms): 10 to 12 s each on 16 vCPUs (AMD EPYC).", "r²SCAN+rVV10 relaxation of a slab in our DFT code, 3 runs (84 to 204 atoms): 72 to 1,143 s each on 16 vCPUs (AMD EPYC).", "r²SCAN+rVV10 single point of a slab in our DFT code, 3 runs (84 to 204 atoms): 79 to 338 s each on 16 vCPUs (AMD EPYC, Intel Xeon)."]}